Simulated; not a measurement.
{"material": "P2₁3 FeSi(110) on I-43m Li₃NbO₄(110)", "family": "junctions of semiconductors and insulators", "design": {"substrate": "Li3NbO4", "film": "FeSi", "fit": 1}, "method": "One abrupt interface between two stoichiometric slabs in vacuum, at 0 K, with the film strained to the substrate. Indices are on the axes of each space group's standard setting. Each crystal was relaxed beforehand in r²SCAN+rVV10 in VASP. The learned potential PET-MAD ranked its faces and endings, and with D3 chose the arrangement, and but for magnetic metals and some other magnets set the film's thinning and inner displacements and each slab's far face, which DFT holds as they are. r²SCAN+rVV10 in our DFT code (PAW, 480 eV, dipole correction) relaxed up to 6 Å on each side of the interface, and the same atoms of each slab alone, for up to three pairs of endings. The values are those of the pair with the highest work of separation less the cost of its two cuts, which is the potential's less what the bare slabs gain in DFT. Band edges are those of the unstrained bulk crystals in HSE06, plus any spin–orbit shift from r²SCAN in VASP, lined up by the atoms' potentials in each slab's middle, and followed to the interface along any field there.", "check_against_measurements": {"summary": "The valence offsets were compared with published measurements on 103 pairs, whatever face was measured, and the conduction offsets on 40, many of them derived from measured gaps. They were 0.91 and 0.93 eV off (root mean square). Half of the valence offsets were within 0.38 eV, but 19 missed by over 1 eV, and the worst by 3.9 eV. Sorted afterwards, those with a face that is said to be made neutral by a partly filled plane, or with a warning of a field, did no better than predicting no change, and those with a gap of over 6 eV were about 1.2 eV off. The work and the dipole are unchecked. About a fifth of the library was added after this comparison: most of its magnets, ordered alloys and semimetals, every crystal of over 24 atoms, and those with Pr, Nd or a noble gas.", "properties": {"valence offset": {"bar": "missed, with a mean error in a change of 0.92 eV, against a bar of 0.35 and 1.76 for predicting no change", "least_change_taken_as_resolved": "0.95 eV"}, "conduction offset": {"bar": "missed, with a mean error in a change of 0.70 eV, against a bar of 0.35 and 1.42 for predicting no change", "least_change_taken_as_resolved": "0.95 eV"}}}, "warnings": ["FeSi is taken to have no magnetic order, and so has no spin here, whether or not r²SCAN would give it a moment.", "Only those faces of Li₃NbO₄ that have small cells were tried, so it may have one of lower energy.", "Nothing tests how far the two crystals would react in time, or whether this interface could be grown. Other faces, endings or oxygen contents can give very different values."], "caution": "Some of these results are doubtful; see the notes after them.", "substrate": {"formula": "Li3NbO4", "space_group": "I-43m", "lattice_lengths_A": [8.359, 8.359, 8.359], "face": "(110)", "cells_in_the_ending": 1, "outer_planes_before_relaxing": "Li₂O₂, Li₃NbO₃ at 1.5 Å, O at 1.7 Å (the cut goes through a plane of Li₄O₄, and leaves it partly filled, with Li₂O₂)", "on_the_relaxed_bare_face": "each element's outermost atom lies at a depth of 0.0 Å for O, 0.1 Å for Li and 1.1 Å for Nb", "hse06_gap_eV": 5.48, "r2scan_rvv10_gap_without_spin_orbit_coupling_eV": 4.44, "spin_orbit_coupling_included": true, "bare_ionisation_energy_eV": 7.27, "bare_electron_affinity_eV": 1.78}, "film": {"formula": "FeSi", "space_group": "P2_13", "lattice_lengths_A": [4.399, 4.399, 4.399], "face": "(110)", "cells_in_the_ending": 1, "outer_planes_before_relaxing": "Si, FeSi at 0.6 Å, Fe₂ at 1.3 Å, FeSi at 2.1 Å", "on_the_relaxed_bare_face": "each element's outermost atom lies at a depth of 0.0 Å for Si and 0.6 Å for Fe", "note": "The lattice lengths are the unstrained crystal's, and the bare levels the strained film's.", "hse06_gap_eV": 1.46, "r2scan_rvv10_gap_without_spin_orbit_coupling_eV": 0.33, "spin_orbit_coupling_included": false, "bare_ionisation_energy_eV": 5.84, "bare_electron_affinity_eV": 4.38}, "fit": "2 cells of FeSi(110) on 1 of Li₃NbO₄(110), with [1-11] along [1-1-1], in 49.4 Å² and 224 atoms; the film is strained by −5.0% and −5.0% in the plane and +3.9% along its normal", "values": {"valence_offset_eV": 3.51, "conduction_offset_eV": -0.52, "work_of_separation_J_per_m2": 1.3, "shortest_distance_across_A": 1.74, "interface_dipole_eV": 2.08, "alignment": "straddling (type I), with the lower conduction edge in FeSi and the higher valence edge in FeSi"}, "standard_errors": {"work_of_separation_J_per_m2": 0.1, "valence_offset_eV": 0.24, "conduction_offset_eV": 0.24, "interface_dipole_eV": 0.25}, "definitions": {"valence_offset_eV": "The film's valence edge less the substrate's.", "conduction_offset_eV": "The film's conduction edge less the substrate's.", "work_of_separation_J_per_m2": "The energy to part the interface into two relaxed slabs, with the film still strained.", "shortest_distance_across_A": "The shortest distance between an atom of the substrate and one of the film.", "interface_dipole_eV": "How far joining raises the film's levels against the substrate's, from where a common vacuum level puts them.", "standard_errors": "Rough allowances for tied endings, a field in a slab, charge in r²SCAN's bands or a semimetal's gap on the k-mesh. They aren't statistical, and leave out the method's own error."}, "search": ["the learned potential PET-MAD, with D3's dispersion, relaxed 48 placings of 2 pairs of endings, and has a work of separation of 1.37 J/m² for this one", "Li₃NbO₄ ends, before relaxing and in one cell of its face, in Li₂O₂, Li₃NbO₃ at 1.5 Å, O at 1.7 Å (the cut goes through a plane of Li₄O₄, and leaves it partly filled, with Li₂O₂)", "FeSi ends, before relaxing and in one cell of its face, in Si, FeSi at 0.6 Å, Fe₂ at 1.3 Å, FeSi at 2.1 Å", "FeSi is chiral, and the search may have laid it in either hand"], "other_endings": ["in the same DFT with Li₃NbO₄ ending in Li₂O₂, Li₃NbO₃ at 1.4 Å, O at 1.5 Å, Li₂Nb₂O₄ at 2.9 Å (the cut goes through a plane of Li₄O₄, and leaves it partly filled, with Li₂O₂), which ranks 0.10 J/m² behind: valence offset +3.98 eV, conduction offset −0.05 eV, dipole +2.57 eV and work of separation 1.09 J/m², with a bare ionisation energy of 7.25 eV for Li₃NbO₄ and Si–O nearest across (its joined cell's furthest atom, of Li, moved 0.58 Å; less sure, for next to no gap in the joined cell and states deep in a bare slab's gap)", "another pair of endings ties with the first, in this ranking or in the potential's alone, so its values could have come first"], "bonding": "shortest distance across 1.74 Å (Si–O, the film's atom first); contacts within 1.17 times their covalent radii and 0.7 Å of both atoms' shortest: Si–O 4.0 per nm² at 1.74–1.78 Å, Fe–Li 6.1 per nm² at 2.50–2.76 Å, Si–Li 4.0 per nm² at 2.69–2.72 Å", "structure": {"cell_A": [[7.239, 0.0, 0.0], [-2.413, 6.825, 0.0], [0.0, 0.0, 57.6]], "symbols": "Li O O Li Nb Li Li O Li O O O Li Li Nb Nb O O O O O O O Li O Li Li Nb Li Li O O O O Li Li Nb Li Li O Li O O O Li Li Nb Nb O O O O O O O Li O Li Li Nb Li Li O O O O Li Li Nb Li Li O Li O O O Li Li Nb Nb O O O O O O O Li O Li Li Nb Li O O Li Si Fe Si Fe Fe Fe Si Si Si Fe Si Fe Fe Fe Si Si Si Fe Si Fe Fe Fe Si Si Si Fe Si Fe Fe Fe Si Si Si Fe Si Fe Fe Fe Si Si Si Fe Si Fe Fe Fe Si Si Si Fe Si Fe Fe Fe Si Si Si Fe Si Fe Fe Fe Si Si Si Fe Si Fe Fe Fe Si Si Si Fe Si Fe Fe Fe Si Si Si Fe Si Fe Fe Fe Si Si Si Fe Si Fe Fe Fe Si Si Si Fe Si Fe Fe Fe Si Si Si Fe Si Fe Fe Fe Si Si Si Fe Si Fe Fe Fe Si Si Si Fe Si Fe Fe Fe Si Si", "substrate_atoms": 96, "positions_from_the_learned_potential_A": [[6.67, 1.46, 6.73], [3.22, 6.82, 6.58], [5.43, 4.89, 6.63], [4.47, 3.32, 6.84], [4.21, 5.74, 7.68], [4.39, 0.56, 7.98], [-0.54, 4.41, 8.0], [3.16, 4.17, 7.97], [1.98, 2.72, 8.3], [5.57, 2.39, 7.98], [0.63, 5.96, 8.14], [0.61, 0.81, 8.08], [1.82, 4.97, 9.41], [4.12, 3.28, 9.51], [-0.34, 6.81, 9.43], [-0.65, 1.89, 9.49], [3.21, 6.78, 9.43], [-1.81, 5.27, 9.45], [0.57, 3.33, 9.43], [3.0, 1.63, 9.45], [0.53, 0.8, 10.81], [0.53, 6.03, 10.91], [5.48, 2.51, 10.86], [1.91, 2.68, 10.92], [3.08, 4.33, 10.91], [-0.5, 4.29, 11.07], [4.15, 0.91, 11.08], [4.14, 5.86, 11.11], [1.68, 5.17, 12.31], [4.31, 3.31, 12.31], [5.39, 5.16, 12.33], [3.07, 6.81, 12.33], [0.66, 3.39, 12.48], [2.98, 1.75, 12.48], [-0.51, 6.72, 12.49], [6.51, 1.76, 12.49], [1.73, 2.45, 13.69], [-0.66, 4.34, 13.74], [4.31, 0.83, 13.74], [0.66, 0.93, 13.9], [4.31, 6.1, 13.93], [0.66, 5.92, 13.93], [5.36, 2.59, 13.93], [2.96, 4.19, 14.01], [6.58, 1.55, 15.36], [-0.73, 6.72, 15.36], [4.45, 3.41, 15.36], [1.73, 5.34, 15.36], [0.76, 3.41, 15.36], [2.96, 1.86, 15.36], [2.98, 6.74, 15.36], [5.36, 5.06, 15.36], [2.96, 4.19, 16.7], [5.36, 2.59, 16.78], [0.66, 5.92, 16.78], [4.31, 6.1, 16.79], [0.66, 0.93, 16.81], [4.31, 0.83, 16.97], [-0.66, 4.34, 16.97], [1.73, 2.45, 17.02], [6.51, 1.76, 18.22], [-0.51, 6.72, 18.22], [2.98, 1.75, 18.24], [0.66, 3.39, 18.24], [3.07, 6.81, 18.39], [5.39, 5.16, 18.39], [4.31, 3.31, 18.4], [1.68, 5.17, 18.4], [4.15, 5.87, 19.57], [4.15, 0.94, 19.6], [-0.5, 4.26, 19.61], [3.09, 4.34, 19.83], [1.93, 2.69, 19.81], [5.51, 2.49, 19.88], [0.53, 6.01, 19.83], [0.52, 0.76, 19.94], [1.73, 4.98, 21.2], [4.14, 3.22, 21.21], [-0.33, 6.82, 21.31], [-0.61, 1.94, 21.29], [3.21, 6.75, 21.33], [-1.82, 5.23, 21.29], [0.63, 3.33, 21.35], [3.01, 1.63, 21.3], [0.6, 0.78, 22.61], [0.65, 5.98, 22.6], [5.55, 2.39, 22.74], [1.98, 2.65, 22.6], [3.24, 4.12, 22.78], [-0.25, 4.44, 23.14], [4.33, 0.68, 22.75], [4.18, 5.69, 22.8], [4.67, 3.31, 24.16], [-1.81, 5.16, 24.2], [3.09, 6.69, 24.05], [-0.51, 1.45, 24.1], [2.7, 4.22, 51.02], [1.99, 2.18, 50.41], [2.68, 0.08, 50.51], [-0.53, 4.95, 49.73], [1.97, 5.79, 49.54], [0.94, 0.32, 48.81], [1.16, 3.75, 48.92], [2.67, 1.7, 48.24], [0.29, 5.95, 47.87], [4.4, 0.45, 47.23], [2.68, 5.21, 47.28], [1.97, 3.25, 46.53], [1.98, 0.68, 46.35], [0.93, 5.44, 45.66], [-1.24, 5.43, 45.61], [2.69, 6.81, 45.05], [2.69, 4.25, 44.63], [1.99, 2.13, 44.02], [2.7, 0.08, 44.06], [-0.44, 4.96, 43.31], [1.98, 5.8, 43.15], [0.93, 0.32, 42.43], [1.17, 3.72, 42.39], [2.69, 1.69, 41.82], [0.28, 5.95, 41.4], [4.4, 0.43, 40.79], [2.7, 5.2, 40.83], [1.97, 3.25, 40.07], [1.98, 0.68, 39.92], [0.93, 5.44, 39.2], [-1.24, 5.43, 39.16], [2.69, 6.81, 38.59], [2.69, 4.25, 38.17], [1.99, 2.13, 37.56], [2.7, 0.08, 37.6], [-0.44, 4.96, 36.84], [1.98, 5.8, 36.68], [0.93, 0.32, 35.96], [1.17, 3.72, 35.93], [2.69, 1.69, 35.36], [0.28, 5.95, 34.94], [4.4, 0.43, 34.33], [2.7, 5.2, 34.36], [1.97, 3.25, 33.61], [1.98, 0.68, 33.45], [0.93, 5.44, 32.73], [-1.24, 5.43, 32.69], [2.69, 6.81, 32.12], [2.69, 4.25, 31.7], [1.99, 2.14, 31.09], [2.7, 0.08, 31.15], [-0.45, 4.95, 30.4], [1.99, 5.8, 30.22], [0.95, 0.33, 29.52], [1.18, 3.71, 29.46], [2.67, 1.7, 28.86], [0.31, 5.95, 28.55], [4.4, 0.46, 27.94], [2.71, 5.21, 27.82], [4.43, 6.64, 27.19], [1.95, 0.51, 26.98], [0.88, 5.57, 26.34], [-1.4, 5.41, 25.88], [2.8, 6.78, 25.72], [0.29, 0.81, 51.02], [4.4, 5.59, 50.41], [5.09, 3.49, 50.51], [4.3, 1.54, 49.73], [-0.44, 2.38, 49.54], [3.35, 3.73, 48.81], [5.98, 0.34, 48.92], [5.08, 5.12, 48.24], [5.12, 2.54, 47.87], [-0.43, 3.86, 47.23], [0.27, 1.8, 47.28], [4.38, 6.66, 46.53], [4.4, 4.09, 46.35], [5.76, 2.03, 45.66], [3.58, 2.02, 45.61], [0.27, 3.4, 45.05], [0.28, 0.84, 44.63], [4.4, 5.55, 44.02], [5.11, 3.49, 44.06], [4.38, 1.54, 43.31], [-0.43, 2.39, 43.15], [3.34, 3.73, 42.43], [6.0, 0.31, 42.39], [5.1, 5.1, 41.82], [5.11, 2.54, 41.4], [-0.43, 3.84, 40.79], [0.28, 1.79, 40.83], [4.38, 6.66, 40.07], [4.4, 4.1, 39.92], [5.75, 2.03, 39.2], [3.58, 2.02, 39.16], [0.27, 3.4, 38.59], [0.28, 0.84, 38.17], [4.4, 5.55, 37.56], [5.11, 3.49, 37.6], [4.38, 1.54, 36.84], [-0.43, 2.39, 36.68], [3.34, 3.73, 35.96], [6.0, 0.31, 35.93], [5.1, 5.1, 35.36], [5.11, 2.54, 34.94], [-0.43, 3.84, 34.33], [0.28, 1.79, 34.36], [4.38, 6.66, 33.61], [4.4, 4.1, 33.45], [5.75, 2.03, 32.73], [3.58, 2.02, 32.69], [0.27, 3.4, 32.12], [0.28, 0.84, 31.7], [4.4, 5.55, 31.1], [5.11, 3.49, 31.14], [4.38, 1.54, 30.4], [-0.42, 2.39, 30.22], [3.35, 3.74, 29.53], [6.02, 0.3, 29.48], [5.09, 5.12, 28.87], [5.13, 2.55, 28.55], [-0.43, 3.88, 27.91], [0.31, 1.81, 27.85], [1.99, 3.22, 27.2], [4.4, 3.99, 27.02], [5.75, 2.1, 26.39], [3.55, 1.91, 26.21], [0.3, 3.43, 25.75]], "relaxed_positions_A": [[6.67, 1.46, 6.73], [3.22, 6.82, 6.58], [5.43, 4.89, 6.63], [4.47, 3.32, 6.84], [4.21, 5.74, 7.68], [4.39, 0.56, 7.98], [-0.54, 4.41, 8.0], [3.16, 4.17, 7.97], [1.98, 2.72, 8.3], [5.57, 2.39, 7.98], [0.63, 5.96, 8.14], [0.61, 0.81, 8.08], [1.82, 4.97, 9.41], [4.12, 3.28, 9.51], [-0.34, 6.81, 9.43], [-0.65, 1.89, 9.49], [3.21, 6.78, 9.43], [-1.81, 5.27, 9.45], [0.57, 3.33, 9.43], [3.0, 1.63, 9.45], [0.53, 0.8, 10.81], [0.53, 6.03, 10.91], [5.48, 2.51, 10.86], [1.91, 2.68, 10.92], [3.08, 4.33, 10.91], [-0.5, 4.29, 11.07], [4.15, 0.91, 11.08], [4.14, 5.86, 11.11], [1.68, 5.17, 12.31], [4.31, 3.31, 12.31], [5.39, 5.16, 12.33], [3.07, 6.81, 12.33], [0.66, 3.39, 12.48], [2.98, 1.75, 12.48], [-0.51, 6.72, 12.49], [6.51, 1.76, 12.49], [1.73, 2.45, 13.69], [-0.66, 4.34, 13.74], [4.31, 0.83, 13.74], [0.66, 0.93, 13.9], [4.31, 6.1, 13.93], [0.66, 5.92, 13.93], [5.36, 2.59, 13.93], [2.96, 4.19, 14.01], [6.58, 1.55, 15.36], [-0.73, 6.72, 15.36], [4.45, 3.41, 15.36], [1.73, 5.34, 15.36], [0.76, 3.41, 15.36], [2.96, 1.86, 15.36], [2.98, 6.74, 15.36], [5.36, 5.06, 15.36], [2.96, 4.19, 16.7], [5.36, 2.59, 16.78], [0.66, 5.92, 16.78], [4.31, 6.1, 16.79], [0.66, 0.93, 16.81], [4.31, 0.83, 16.97], [-0.66, 4.34, 16.97], [1.73, 2.45, 17.02], [6.51, 1.76, 18.22], [-0.51, 6.72, 18.22], [2.98, 1.75, 18.24], [0.66, 3.39, 18.24], [3.07, 6.81, 18.39], [5.39, 5.16, 18.39], [4.31, 3.31, 18.4], [1.68, 5.17, 18.4], [4.15, 5.87, 19.59], [4.17, 0.94, 19.63], [-0.5, 4.25, 19.67], [3.1, 4.33, 19.82], [1.94, 2.69, 19.83], [5.52, 2.48, 19.89], [0.53, 6.01, 19.81], [0.53, 0.76, 19.92], [1.75, 4.95, 21.26], [4.17, 3.22, 21.24], [-0.33, 6.81, 21.28], [-0.59, 1.94, 21.3], [3.24, 6.73, 21.34], [-1.82, 5.25, 21.27], [0.66, 3.3, 21.25], [2.99, 1.64, 21.25], [0.62, 0.78, 22.63], [0.71, 6.03, 22.56], [5.53, 2.33, 22.74], [1.98, 2.69, 22.6], [3.27, 4.14, 22.78], [0.19, 5.35, 24.09], [4.39, 0.69, 22.71], [4.24, 5.69, 22.86], [4.79, 3.29, 24.2], [-1.8, 5.2, 24.3], [3.13, 6.67, 24.11], [-0.49, 1.43, 24.16], [2.61, 4.2, 51.17], [1.89, 2.15, 50.56], [2.58, 0.05, 50.66], [-0.63, 4.92, 49.88], [1.88, 5.77, 49.69], [0.84, 0.29, 48.96], [1.06, 3.72, 49.07], [2.57, 1.67, 48.39], [0.19, 5.92, 48.02], [4.3, 0.42, 47.38], [2.59, 5.19, 47.43], [1.87, 3.22, 46.68], [1.89, 0.65, 46.5], [0.83, 5.42, 45.81], [-1.34, 5.4, 45.76], [2.59, 6.78, 45.2], [2.6, 4.22, 44.78], [1.89, 2.11, 44.17], [2.6, 0.05, 44.21], [-0.54, 4.93, 43.46], [1.89, 5.77, 43.3], [0.83, 0.29, 42.58], [1.07, 3.7, 42.54], [2.59, 1.66, 41.97], [0.18, 5.93, 41.55], [4.3, 0.4, 40.94], [2.6, 5.17, 40.98], [1.87, 3.22, 40.22], [1.89, 0.66, 40.07], [0.83, 5.41, 39.35], [-1.34, 5.4, 39.31], [2.59, 6.78, 38.74], [2.6, 4.22, 38.32], [1.89, 2.11, 37.71], [2.6, 0.05, 37.75], [-0.54, 4.93, 36.99], [1.89, 5.77, 36.83], [0.83, 0.29, 36.12], [1.07, 3.7, 36.08], [2.59, 1.66, 35.51], [0.18, 5.93, 35.09], [4.3, 0.4, 34.48], [2.6, 5.17, 34.52], [1.87, 3.22, 33.76], [1.89, 0.66, 33.6], [0.83, 5.41, 32.88], [-1.34, 5.4, 32.84], [2.59, 6.78, 32.27], [2.6, 4.22, 31.85], [1.89, 2.11, 31.27], [2.6, 0.06, 31.29], [-0.53, 4.92, 30.56], [1.89, 5.77, 30.39], [0.85, 0.3, 29.68], [1.1, 3.67, 29.61], [2.58, 1.67, 29.02], [0.21, 5.93, 28.72], [4.31, 0.41, 28.09], [2.61, 5.18, 27.94], [4.32, 6.6, 27.3], [1.86, 0.47, 27.15], [0.76, 5.53, 26.51], [-1.49, 5.38, 26.04], [2.66, 6.74, 25.78], [0.19, 0.78, 51.17], [4.3, 5.56, 50.56], [5.0, 3.46, 50.66], [4.2, 1.51, 49.88], [-0.54, 2.35, 49.69], [3.25, 3.7, 48.96], [5.89, 0.31, 49.07], [4.98, 5.09, 48.39], [5.02, 2.51, 48.02], [-0.52, 3.83, 47.38], [0.17, 1.77, 47.43], [4.28, 6.64, 46.68], [4.3, 4.06, 46.5], [5.66, 2.0, 45.81], [3.49, 1.99, 45.76], [0.18, 3.37, 45.2], [0.18, 0.81, 44.78], [4.3, 5.52, 44.17], [5.01, 3.47, 44.21], [4.29, 1.52, 43.46], [-0.53, 2.36, 43.3], [3.24, 3.71, 42.58], [5.9, 0.28, 42.54], [5.0, 5.08, 41.97], [5.01, 2.51, 41.55], [-0.52, 3.81, 40.94], [0.19, 1.76, 40.98], [4.29, 6.64, 40.22], [4.3, 4.07, 40.07], [5.66, 2.0, 39.35], [3.49, 1.99, 39.31], [0.18, 3.37, 38.74], [0.18, 0.81, 38.32], [4.3, 5.52, 37.71], [5.01, 3.47, 37.75], [4.29, 1.52, 36.99], [-0.53, 2.36, 36.83], [3.24, 3.71, 36.12], [5.9, 0.28, 36.08], [5.0, 5.08, 35.51], [5.01, 2.51, 35.09], [-0.52, 3.81, 34.48], [0.19, 1.76, 34.52], [4.29, 6.64, 33.76], [4.3, 4.07, 33.6], [5.66, 2.0, 32.88], [3.49, 1.99, 32.84], [0.18, 3.37, 32.27], [0.18, 0.81, 31.85], [4.31, 5.52, 31.27], [5.01, 3.47, 31.29], [4.3, 1.51, 30.56], [-0.52, 2.36, 30.39], [3.26, 3.72, 29.67], [5.92, 0.25, 29.61], [5.0, 5.09, 29.01], [5.03, 2.52, 28.72], [-0.52, 3.83, 28.1], [0.2, 1.77, 27.98], [1.92, 3.18, 27.33], [4.32, 3.93, 27.16], [5.61, 2.07, 26.53], [3.43, 1.84, 26.31], [0.2, 3.38, 25.93]], "largest_force_eV_per_A": 0.056}, "notes_on_the_results": {"warnings": ["Li₃NbO₄'s bare levels, and so the dipole, are those of its partly filled plane, and may be far from a real surface's. So may the line-up, where the crystals hardly bond.", "Alone, the slab of FeSi has states deep in its gap, as a face that isn't fully reconstructed does. Its bare levels, the dipole and the work may therefore be far from a real surface's, and so may the line-up where the crystals hardly bond.", "The joined cell has next to no gap in r²SCAN, so the offsets depend on how the states there are filled.", "The joined cell has rearranged, moving an atom of Li in Li₃NbO₄ by 1.8 Å, and another search could end elsewhere.", "The crystals have begun to react or mix, and the values include that. These atoms have lost at least half of their shortest bonds to their own crystal, and are bonded to the other: 1 Li of Li₃NbO₄ (from O to Fe)."]}, "run_times": ["structure search with the learned potential PET-MAD and D3 (224 atoms): 496 s on 16 vCPUs (Intel Xeon).", "r²SCAN+rVV10 potentials and edges of a bulk crystal in our DFT code, 2 runs (8 to 32 atoms): 6 to 9 s each on 16 vCPUs (AMD EPYC).", "HSE06 band edges of a bulk crystal in our DFT code (32 atoms): 17 s on 60 vCPUs (AMD EPYC).", "HSE06 band edges of a bulk crystal in our DFT code (8 atoms): 10 s on 16 vCPUs (AMD EPYC).", "r²SCAN+rVV10 relaxation of a slab in our DFT code, 6 runs (96 to 224 atoms): 130 to 4,040 s each on 16 vCPUs (Intel Xeon).", "r²SCAN+rVV10 single point of a slab in our DFT code, 5 runs (96 to 224 atoms): 50 to 632 s each on 16 vCPUs (Intel Xeon)."]}